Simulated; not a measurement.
{"step": "MoOF2* → MoF2* + O*", "face": "Mo(110)", "method": "r²SCAN+rVV10 single points in two plane-wave PAW programs, our DFT code and VASP 6.6.1 (at 600 eV, mostly on its GW or hard potentials, with real-space projectors and from a rough start in RPBE), on a saddle and the minima on its two sides, as rev-vdW-DF2 made them from a learned potential's path. They share the slab of 64 atoms, the k-mesh and the smearing. Both values are without spin, so that they can be compared. rev-vdW-DF2 found no moment at the saddle, though r²SCAN may have a lower, magnetic state. The minima needn't be the lowest states of the reactants and products, and a star marks what is adsorbed. This tests the programs, and says nothing of the functional's own error.", "bonded": {"before": "Mo to 4 Mo; F to 1 Mo; O to 3 Mo", "top": "Mo to 4 Mo; F to 1 Mo; O to 3 Mo", "after": "Mo to 4 Mo; F to 1 Mo; O to 3 Mo"}, "top_above_the_minimum_before_it_eV": {"our DFT code": 0.238, "VASP": 0.239, "difference": "0.001 eV, 0.4% of their mean size"}, "top_above_the_minimum_after_it_eV": {"our DFT code": 0.004, "VASP": 0.004, "difference": "0.000 eV, of values near zero"}, "run_times": ["r²SCAN+rVV10 single point on a slab in our DFT code, with a search for lower electronic states, 3 runs (68 atoms): 154 to 203 s each on 16 vCPUs (AMD EPYC)."]}